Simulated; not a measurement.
{"formula": "NaGe", "space_group": "C2/c", "property": "Bader charges", "method": {"name": "r²SCAN, with Bader's analysis of the density", "program": "our DFT code", "known_error": "In our tests on over 100 crystals, our DFT code's and VASP's mean charges of an element differed by 0.01 e in the median, and by about 0.3 e at most, in perchlorates, where our DFT code's match a calculation with all the electrons."}, "notes": ["A Bader charge is not an oxidation state: in a salt it's usually smaller, and in an alloy it also counts how the atoms share the space.", "Our own script averages the atoms' charges, and gives any maximum of the density on a bond between two like atoms of a non-metal or metalloid to those atoms."], "structure": {"cell": {"a": 12.182, "b": 6.546, "c": 11.185, "beta": 117.87}, "sites": [["Na", "8f", 0.1335, 0.0869, 0.4486], ["Na", "8f", 0.1435, 0.3351, 0.1416], ["Ge", "8f", 0.0682, 0.1951, 0.6866], ["Ge", "8f", 0.1003, 0.4623, 0.8623]], "relaxed_in": "r²SCAN", "starting_structure": "a guess, made by putting other elements into another crystal's structure, and relaxing or resizing it with learned potentials"}, "values": {"mean_charges_e": {"Na": 0.82, "Ge": -0.82}, "mean_basin_volumes_Å3": {"Na": 10.9, "Ge": 38.4}}, "ground_state": {"method": "r²SCAN", "program": "our DFT code", "energy_above_hull_meV_per_atom": 0, "magnetic_order": "none"}, "notes_on_the_results": {"notes": ["The remaining notes are on the crystal's structure and ground state.", "At its size, the gap in r²SCAN is typically 20 to 40% too narrow, by our tests, and can be under half the real one."]}, "run_times": {"this_property": ["Our DFT code, r²SCAN single point with Bader charges (16 atoms, 108 k-points): 13 s on 16 vCPUs (Intel Xeon)."]}}